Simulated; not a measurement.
{"series": "Local modes of B_Mg–v_O in rock-salt MgO, by charge", "what_changes": "the charge", "about": "These values are gathered from the members' own records, and the series may have further members that aren't given here. A pair of members is compared in the methods that have both. The methods disagree on it if two put it in opposite orders, each by more than any stated margin, and it's otherwise too close to tell if one is within that margin. Signs are counted likewise. A percentage is null where the mean size is within the margin. Agreement between methods doesn't show that they're right.", "quantities": [{"quantity": "the harmonic wavenumber of the highest local vibrational mode of the defect's light atoms and their neighbours, in cm⁻¹", "methods_and_checks": ["Plane-wave PAW DFT in VASP, by finite displacements, in cells of 64 to 224 sites. Each method relaxes the defect itself, on one fixed lattice. A mode counts as local only outside the host's phonon bands, so a defect with none may still vibrate faster than one whose mode lies in a gap between them. Another method's value is for the mode that is highest in r²SCAN, though it may not be that method's own highest. It's r²SCAN's value times their ratio, which may be from a smaller cell or fewer k-points. A small v is a vacancy. For modes of heavier atoms, r²SCAN passed a check against 45 measured lines in semiconductors, with none in an oxide. It found no mode for one. Its harmonic values of the rest were 2.0% off on average and 9% at worst, and its changes between defects in one host were 8% off, with the right sign in 269 of the 270 that were over 3%. HSE06 was about 2% off, and PBEsol and RPBE 3 to 4% too low."], "members": [{"member": "0", "note": "In r²SCAN it lies 10% above the host's phonon bands. The light atom with the largest share is B (52%), which is nearest to O at 1.52 Å and O at 1.52 Å.", "r²SCAN": 771.0, "HSE06": 813.0, "PBEsol": 766.0, "RPBE": 757.0}, {"member": "+1", "note": "In r²SCAN it lies 42% above the host's phonon bands. The light atom with the largest share is B (67%), which is nearest to O at 1.43 Å and O at 1.43 Å.", "r²SCAN": 1001.0, "HSE06": 1052.0, "PBEsol": 1015.0, "RPBE": 988.0}, {"member": "+2", "note": "In r²SCAN it lies 64% above the host's phonon bands. The light atom with the largest share is B (74%), which is nearest to O at 1.40 Å and O at 1.41 Å.", "r²SCAN": 1155.0, "HSE06": 1188.0, "PBEsol": 1140.0, "RPBE": 1130.0}, {"member": "+3", "note": "In r²SCAN it lies 67% above the host's phonon bands. The light atom with the largest share is B (74%), which is nearest to O at 1.40 Å and O at 1.41 Å.", "r²SCAN": 1175.0, "HSE06": 1208.0, "PBEsol": 1164.0, "RPBE": 1153.0}], "agreement": {"margin": 10.0, "all methods": {"on_each_member's_sign": {"agree": 4, "disagree": 0}, "on_each_pair's_order": {"agree": 6, "disagree": 0}}, "HSE06 against r²SCAN": {"on_each_member's_sign": {"agree": 4, "disagree": 0}, "on_each_pair's_order": {"agree": 6, "disagree": 0}, "mean_difference": 39.8, "mean_absolute_difference_as_percent_of_the_mean_size": 3.9, "mean_absolute_difference_in_changes_between_members_as_percent_of_their_mean_size": 4.6}, "PBEsol against r²SCAN": {"on_each_member's_sign": {"agree": 4, "disagree": 0}, "on_each_pair's_order": {"agree": 6, "disagree": 0}, "mean_difference": -4.25, "mean_absolute_difference_as_percent_of_the_mean_size": 1.1, "mean_absolute_difference_in_changes_between_members_as_percent_of_their_mean_size": 6.8}, "RPBE against r²SCAN": {"on_each_member's_sign": {"agree": 4, "disagree": 0}, "on_each_pair's_order": {"agree": 6, "disagree": 0}, "mean_difference": -18.5, "mean_absolute_difference_as_percent_of_the_mean_size": 1.8, "mean_absolute_difference_in_changes_between_members_as_percent_of_their_mean_size": 3.2}}}]}